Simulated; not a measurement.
{"material": "Fm-3m HfN(100) on C2/c ZrMo₂O₈(001)", "family": "metals on semiconductors and insulators", "design": {"substrate": "ZrMo2O8", "film": "HfN", "fit": 1}, "method": "One abrupt interface between two stoichiometric slabs in vacuum, at 0 K, with the film strained to the substrate. Indices are on the axes of each space group's standard setting. Each crystal was relaxed beforehand in r²SCAN+rVV10 in VASP. The learned potential PET-MAD ranked its faces and endings, and with D3 chose the arrangement, and but for magnetic metals and some other magnets set the film's thinning and inner displacements and each slab's far face, which DFT holds as they are. r²SCAN+rVV10 in our DFT code (PAW, 480 eV, dipole correction) relaxed up to 6 Å on each side of the interface, and the same atoms of each slab alone, for up to three pairs of endings. The values are those of the pair with the highest work of separation less the cost of its two cuts, which is the potential's less what the bare slabs gain in DFT. Band edges are those of the unstrained bulk crystals in HSE06, plus any spin–orbit shift from r²SCAN in VASP, lined up by the atoms' potentials in each slab's middle, and followed to the interface along any field there.", "check_against_measurements": {"summary": "The barriers were compared with published measurements on 249 pairs, whatever face was measured and with a pair's two barriers related by its measured gap, and were 0.45 eV off for electrons and 0.53 for holes (root mean square), with the largest misses on wide gaps. Their differences between two substrates under one metal beat predicting none, though for electrons only narrowly without the gaps of over 5 eV, but those between two metals on one substrate didn't: they were 0.44 eV off against 0.38, though 70% of those measured at 0.2 eV or more had the right sign. The works were compared with those of 62 pairs, mostly from liquid drops on ceramics or glass and then raised by 28% (the median by which the solid metals' calculated surface energies exceed their liquids' measured surface tensions), and were 0.76 J/m² too high on average, most of all on nitrides, SiC and diamond, and their differences were worse than predicting none (1.04 against 0.54 J/m²). The dipole is unchecked. Where two metals' barriers were calculated to differ by 0.65 eV or more, the measured difference was typically a third of that, so a ranking of metals is the calculation's, and may not hold in real contacts. The 25 electron barriers that were calculated at 0.6 eV or less, with 1.5 eV or more for holes, were 0.5 eV too low on average. About a fifth of the library was added after this comparison: most of its magnets, ordered alloys and semimetals, every crystal of over 24 atoms, and those with Pr, Nd or a noble gas. Eleven electron barriers with those metals, seven of them Cr's, were then 0.77 eV off, or 0.43 without Cr on BN, which was 2.2 eV too low. Three more were stopped unfinished.", "properties": {"electron barrier": {"bar": "missed, with an error in a change of substrate of 0.63 eV, against a bar of 0.40 and 1.31 for predicting no change", "least_change_taken_as_resolved": "0.65 eV"}, "hole barrier": {"bar": "missed, with an error in a change of substrate of 0.80 eV, against a bar of 0.40 and 1.71 for predicting no change", "least_change_taken_as_resolved": "0.8 eV"}}, "failed": {"a barrier's change between two metals on one substrate": "an error of 0.44 eV, against a bar of 0.40 and 0.38 for predicting no change", "work of separation": "an error in a change of 1.04 J/m², against a bar of 0.45 and 0.54 for predicting no change"}}, "known_limit": "Against measurements of liquid metals on crystals with a gap, this method's works of separation did worse than predicting no change. They are those of ideal, clean faces, and can be many times the measured ones, above all on diamond, SiC and nitrides.", "warnings": ["Nothing tests how far the two crystals would react in time, or whether this interface could be grown. Other faces, endings or oxygen contents can give very different values."], "substrate": {"formula": "ZrMo2O8", "space_group": "C2/c", "lattice_lengths_A": [11.479, 7.852, 7.46], "face": "(001)", "cells_in_the_ending": 1, "outer_planes_before_relaxing": "O₂, O₂ at 0.8 Å, ZrMo₂ at 1.2 Å, O₂ at 1.6 Å", "on_the_relaxed_bare_face": "each element's outermost atom lies at a depth of 0.0 Å for O, 1.2 Å for Zr and 1.2 Å for Mo", "hse06_gap_eV": 4.33, "r2scan_rvv10_gap_without_spin_orbit_coupling_eV": 3.3, "spin_orbit_coupling_included": true, "bare_ionisation_energy_eV": 9.1, "bare_electron_affinity_eV": 4.77}, "film": {"formula": "HfN", "space_group": "Fm-3m", "lattice_lengths_A": [4.514, 4.514, 4.514], "face": "(100)", "cells_in_the_ending": 1, "outer_planes_before_relaxing": "HfN, HfN at 2.3 Å", "on_the_relaxed_bare_face": "each element's outermost atom lies at a depth of 0.0 Å for N and 0.2 Å for Hf", "note": "The lattice lengths are the unstrained crystal's, and the bare levels the strained film's.", "bare_work_function_eV": 2.24}, "fit": "9 cells of HfN(100) on 2 of ZrMo₂O₈(001), with [013] along [1-10], in 90.1 Å² and 240 atoms; the film is strained by +3.0% and −4.6% in the plane and +0.5% along its normal", "values": {"electron_barrier_eV": 0.44, "hole_barrier_eV": 3.89, "work_of_separation_J_per_m2": 2.76, "shortest_distance_across_A": 1.99, "interface_dipole_eV": -2.98}, "standard_errors": {}, "definitions": {"electron_barrier_eV": "The substrate's conduction edge less the Fermi level.", "hole_barrier_eV": "The Fermi level less the substrate's valence edge.", "work_of_separation_J_per_m2": "The energy to part the interface into two relaxed slabs, with the film still strained.", "shortest_distance_across_A": "The shortest distance between an atom of the substrate and one of the film.", "interface_dipole_eV": "How far joining raises the film's levels against the substrate's, from where a common vacuum level puts them."}, "search": ["the learned potential PET-MAD, with D3's dispersion, relaxed 32 placings, and has a work of separation of 2.53 J/m² for this one", "ZrMo₂O₈ ends, before relaxing and in one cell of its face, in O₂, O₂ at 0.8 Å, ZrMo₂ at 1.2 Å, O₂ at 1.6 Å", "HfN ends, before relaxing and in one cell of its face, in HfN, HfN at 2.3 Å"], "other_endings": [], "bonding": "shortest distance across 1.99 Å (Hf–O, the film's atom first); contacts within 1.17 times their covalent radii and 0.7 Å of both atoms' shortest: Hf–O 15.5 per nm² at 1.99–2.26 Å, Hf–Mo 1.1 per nm² at 2.75 Å", "structure": {"cell_A": [[6.954, 0.0, 0.0], [-1.913, 12.962, 0.0], [0.0, 0.0, 44.8]], "symbols": "O O O O Mo Zr Mo O O O O O O O O Mo Zr Mo O O O O O O O O Mo Zr Mo O O O O O O O O Mo Zr Mo O O O O O O O O Mo Zr Mo O O O O O O O O Mo Zr Mo O O O O O O O O Mo Zr Mo O O O O O O O O Mo Zr Mo O O O O O O O O Mo Zr Mo O O O O O O O O Mo Zr Mo O O O O O O O O Mo Zr Mo O O O O O O O O Mo Zr Mo O O O O Hf N Hf N Hf N Hf N Hf N Hf N Hf N Hf N Hf N Hf N Hf N Hf N Hf N Hf N Hf N Hf N Hf N Hf N Hf N Hf N Hf N Hf N Hf N Hf N Hf N Hf N Hf N Hf N Hf N Hf N Hf N Hf N Hf N Hf N Hf N Hf N Hf N Hf N Hf N Hf N Hf N Hf N Hf N Hf N Hf N Hf N Hf N Hf N Hf N Hf N Hf N Hf N Hf N Hf N", "substrate_atoms": 132, "positions_from_the_learned_potential_A": [[4.47, 0.0, 6.68], [0.13, 1.48, 6.85], [5.86, 3.84, 7.63], [1.57, 4.08, 7.47], [1.29, 12.9, 7.93], [1.99, 6.14, 7.92], [0.29, 2.9, 7.95], [4.04, 5.75, 7.65], [2.8, 1.54, 8.3], [0.14, 5.94, 9.12], [6.6, 1.32, 9.17], [0.45, 3.37, 9.9], [2.42, 5.29, 9.94], [3.98, 3.04, 10.54], [5.2, 5.46, 10.73], [6.64, 1.82, 11.06], [0.35, 5.13, 11.09], [3.69, 4.6, 11.09], [5.27, 0.74, 11.35], [0.99, 0.94, 11.65], [-0.49, 3.33, 12.14], [2.0, 4.55, 12.26], [4.19, 4.44, 13.03], [-0.27, 5.66, 13.14], [2.69, 1.52, 13.69], [5.38, 1.75, 13.97], [2.48, 4.36, 14.17], [5.84, 3.8, 14.22], [4.01, 0.65, 14.27], [0.97, 3.49, 14.48], [2.16, 5.92, 14.75], [3.81, 3.69, 15.3], [5.85, 5.58, 15.41], [4.01, 1.17, 16.19], [6.05, 3.05, 16.3], [0.75, 0.83, 16.85], [1.94, 3.25, 17.12], [5.84, 6.09, 17.33], [4.02, 2.94, 17.38], [0.42, 2.38, 17.42], [4.48, 4.99, 17.63], [0.22, 5.22, 17.9], [3.18, 1.09, 18.45], [5.67, 2.3, 18.56], [0.9, 2.19, 19.34], [3.39, 3.41, 19.45], [1.73, 5.61, 20.04], [4.44, 5.97, 20.26], [6.21, 2.2, 20.48], [2.6, 1.59, 20.5], [3.11, 4.85, 20.6], [4.71, 1.32, 20.91], [5.98, 3.75, 21.07], [0.52, 1.44, 21.68], [2.54, 3.32, 21.87], [3.03, 5.53, 22.5], [2.88, 0.77, 22.47], [0.46, 4.9, 24.03], [5.93, 1.25, 24.17], [2.6, 4.13, 23.76], [1.09, 0.57, 23.52], [4.37, 0.25, 23.55], [1.85, 2.29, 24.49], [4.18, 3.73, 24.54], [2.63, 5.91, 24.86], [0.86, 12.52, 24.52], [0.04, 6.48, 6.68], [2.65, 7.96, 6.85], [1.42, 10.32, 7.63], [4.09, 10.56, 7.47], [5.73, 6.42, 7.93], [4.51, 12.62, 7.92], [2.81, 9.39, 7.95], [-0.4, 12.23, 7.65], [5.32, 8.02, 8.3], [2.66, 12.42, 9.12], [2.17, 7.81, 9.17], [2.97, 9.85, 9.9], [4.94, 11.77, 9.94], [-0.46, 9.52, 10.54], [0.77, 11.94, 10.73], [2.21, 8.3, 11.06], [2.87, 11.61, 11.09], [-0.74, 11.08, 11.09], [0.84, 7.22, 11.35], [3.51, 7.42, 11.65], [2.03, 9.81, 12.14], [4.52, 11.03, 12.26], [-0.25, 10.92, 13.03], [2.25, 12.14, 13.14], [5.21, 8.0, 13.69], [0.94, 8.23, 13.97], [5.0, 10.85, 14.17], [1.41, 10.28, 14.22], [-0.42, 7.14, 14.27], [3.49, 9.97, 14.48], [4.68, 12.4, 14.75], [-0.63, 10.18, 15.3], [1.41, 12.06, 15.41], [-0.42, 7.65, 16.19], [1.62, 9.53, 16.3], [3.27, 7.31, 16.85], [4.46, 9.73, 17.12], [1.41, 12.57, 17.33], [-0.41, 9.42, 17.38], [2.94, 8.86, 17.42], [0.05, 11.47, 17.63], [2.74, 11.7, 17.9], [5.7, 7.57, 18.45], [1.24, 8.78, 18.56], [3.42, 8.67, 19.34], [-1.04, 9.89, 19.45], [4.42, 12.17, 20.14], [0.14, 12.52, 20.23], [1.67, 8.7, 20.43], [5.05, 7.99, 20.46], [-1.14, 11.35, 20.56], [0.2, 7.77, 20.77], [1.35, 10.24, 21.05], [3.0, 8.02, 21.54], [4.94, 9.75, 21.73], [-0.98, 11.73, 22.5], [5.22, 7.22, 22.49], [3.25, 11.68, 23.06], [1.11, 7.63, 23.37], [4.69, 10.5, 23.46], [3.34, 7.4, 23.45], [-0.29, 6.63, 23.66], [3.13, 9.28, 24.43], [-1.1, 9.64, 24.74], [5.11, 12.07, 24.83], [4.93, 7.09, 24.85], [2.9, 4.42, 37.9], [4.94, 3.7, 38.12], [4.93, 3.7, 35.74], [2.9, 4.42, 35.75], [2.89, 4.42, 33.48], [4.93, 3.7, 33.48], [4.93, 3.69, 31.21], [2.89, 4.42, 31.25], [2.86, 4.41, 28.98], [4.92, 3.69, 28.86], [4.91, 3.65, 26.52], [2.87, 4.39, 26.88], [1.7, 7.3, 37.9], [3.74, 6.58, 38.12], [3.73, 6.58, 35.74], [1.7, 7.3, 35.75], [1.7, 7.3, 33.48], [3.73, 6.58, 33.48], [3.73, 6.58, 31.22], [1.7, 7.3, 31.2], [1.66, 7.3, 28.88], [3.73, 6.58, 28.87], [3.76, 6.5, 26.54], [1.63, 7.41, 26.73], [0.5, 10.18, 37.9], [2.54, 9.46, 38.12], [2.54, 9.46, 35.74], [0.5, 10.18, 35.75], [0.5, 10.18, 33.48], [2.54, 9.46, 33.48], [2.54, 9.46, 31.23], [0.5, 10.18, 31.21], [0.52, 10.19, 28.92], [2.54, 9.45, 28.9], [2.57, 9.44, 26.38], [0.59, 10.24, 26.74], [1.22, 0.1, 37.9], [1.34, 12.34, 38.12], [1.34, 12.34, 35.74], [1.22, 0.1, 35.75], [1.21, 0.1, 33.48], [1.34, 12.34, 33.48], [1.34, 12.34, 31.22], [1.22, 0.1, 31.23], [1.2, 0.12, 28.93], [1.35, 12.35, 28.88], [1.38, 12.41, 26.43], [1.23, 0.19, 26.8], [0.02, 2.98, 37.9], [2.06, 2.26, 38.12], [2.05, 2.26, 35.74], [0.02, 2.98, 35.75], [0.02, 2.98, 33.48], [2.05, 2.26, 33.48], [2.05, 2.26, 31.22], [0.02, 2.98, 31.21], [-0.0, 2.97, 28.92], [2.05, 2.26, 28.88], [1.99, 2.31, 26.53], [-0.03, 2.97, 26.69], [5.78, 5.86, 37.9], [0.86, 5.14, 38.12], [0.86, 5.14, 35.74], [5.77, 5.86, 35.75], [5.77, 5.86, 33.48], [0.86, 5.14, 33.48], [0.85, 5.14, 31.24], [5.77, 5.86, 31.22], [5.8, 5.84, 28.92], [0.85, 5.15, 28.95], [0.92, 5.24, 26.06], [5.8, 5.74, 26.79], [4.58, 8.74, 37.9], [-0.34, 8.02, 38.12], [-0.34, 8.02, 35.74], [4.58, 8.74, 35.75], [4.57, 8.74, 33.48], [-0.34, 8.02, 33.48], [-0.34, 8.02, 31.24], [4.58, 8.74, 31.24], [4.59, 8.73, 28.96], [-0.34, 8.02, 28.94], [-0.51, 7.99, 26.08], [4.56, 8.73, 26.88], [3.38, 11.62, 37.9], [-1.53, 10.9, 38.12], [-1.54, 10.9, 35.74], [3.38, 11.62, 35.75], [3.38, 11.62, 33.48], [-1.54, 10.9, 33.48], [-1.53, 10.9, 31.22], [3.38, 11.62, 31.22], [3.38, 11.62, 28.94], [-1.52, 10.9, 28.85], [-1.46, 10.89, 26.47], [3.36, 11.55, 26.78], [4.09, 1.54, 37.9], [6.13, 0.82, 38.12], [6.13, 0.82, 35.74], [4.09, 1.54, 35.75], [4.09, 1.54, 33.48], [6.13, 0.82, 33.48], [6.13, 0.82, 31.23], [4.09, 1.54, 31.22], [4.1, 1.53, 28.93], [6.13, 0.81, 28.89], [6.06, 0.66, 26.15], [4.1, 1.55, 26.72]], "relaxed_positions_A": [[4.47, 0.0, 6.68], [0.13, 1.48, 6.85], [5.86, 3.84, 7.63], [1.57, 4.08, 7.47], [1.29, 12.9, 7.93], [1.99, 6.14, 7.92], [0.29, 2.9, 7.95], [4.04, 5.75, 7.65], [2.8, 1.54, 8.3], [0.14, 5.94, 9.12], [6.6, 1.32, 9.17], [0.45, 3.37, 9.9], [2.42, 5.29, 9.94], [3.98, 3.04, 10.54], [5.2, 5.46, 10.73], [6.64, 1.82, 11.06], [0.35, 5.13, 11.09], [3.69, 4.6, 11.09], [5.27, 0.74, 11.35], [0.99, 0.94, 11.65], [-0.49, 3.33, 12.14], [2.0, 4.55, 12.26], [4.19, 4.44, 13.03], [-0.27, 5.66, 13.14], [2.69, 1.52, 13.69], [5.38, 1.75, 13.97], [2.48, 4.36, 14.17], [5.84, 3.8, 14.22], [4.01, 0.65, 14.27], [0.97, 3.49, 14.48], [2.16, 5.92, 14.75], [3.81, 3.69, 15.3], [5.85, 5.58, 15.41], [4.01, 1.17, 16.19], [6.05, 3.05, 16.3], [0.75, 0.83, 16.85], [1.94, 3.25, 17.12], [5.84, 6.09, 17.33], [4.02, 2.94, 17.38], [0.42, 2.38, 17.42], [4.48, 4.99, 17.63], [0.22, 5.22, 17.9], [3.18, 1.09, 18.45], [5.67, 2.3, 18.56], [0.9, 2.19, 19.34], [3.39, 3.41, 19.45], [1.71, 5.62, 20.05], [4.42, 5.98, 20.25], [6.23, 2.19, 20.5], [2.62, 1.59, 20.55], [3.1, 4.85, 20.61], [4.71, 1.33, 20.86], [5.97, 3.75, 21.07], [0.5, 1.44, 21.71], [2.51, 3.33, 21.85], [3.05, 5.52, 22.51], [2.92, 0.83, 22.54], [0.45, 4.93, 24.07], [5.95, 1.26, 24.2], [2.58, 4.15, 23.78], [1.11, 0.56, 23.58], [4.41, 0.24, 23.59], [1.81, 2.3, 24.5], [4.14, 3.71, 24.54], [2.64, 5.91, 24.9], [0.86, 12.5, 24.55], [0.04, 6.48, 6.68], [2.65, 7.96, 6.85], [1.42, 10.32, 7.63], [4.09, 10.56, 7.47], [5.73, 6.42, 7.93], [4.51, 12.62, 7.92], [2.81, 9.39, 7.95], [-0.4, 12.23, 7.65], [5.32, 8.02, 8.3], [2.66, 12.42, 9.12], [2.17, 7.81, 9.17], [2.97, 9.85, 9.9], [4.94, 11.77, 9.94], [-0.46, 9.52, 10.54], [0.77, 11.94, 10.73], [2.21, 8.3, 11.06], [2.87, 11.61, 11.09], [-0.74, 11.08, 11.09], [0.84, 7.22, 11.35], [3.51, 7.42, 11.65], [2.03, 9.81, 12.14], [4.52, 11.03, 12.26], [-0.25, 10.92, 13.03], [2.25, 12.14, 13.14], [5.21, 8.0, 13.69], [0.94, 8.23, 13.97], [5.0, 10.85, 14.17], [1.41, 10.28, 14.22], [-0.42, 7.14, 14.27], [3.49, 9.97, 14.48], [4.68, 12.4, 14.75], [-0.63, 10.18, 15.3], [1.41, 12.06, 15.41], [-0.42, 7.65, 16.19], [1.62, 9.53, 16.3], [3.27, 7.31, 16.85], [4.46, 9.73, 17.12], [1.41, 12.57, 17.33], [-0.41, 9.42, 17.38], [2.94, 8.86, 17.42], [0.05, 11.47, 17.63], [2.74, 11.7, 17.9], [5.7, 7.57, 18.45], [1.24, 8.78, 18.56], [3.42, 8.67, 19.34], [-1.04, 9.89, 19.45], [4.4, 12.15, 20.15], [0.12, 12.54, 20.26], [1.68, 8.7, 20.44], [5.07, 8.0, 20.5], [-1.15, 11.33, 20.6], [0.21, 7.77, 20.76], [1.33, 10.24, 21.04], [3.01, 8.03, 21.53], [4.97, 9.73, 21.74], [-1.01, 11.73, 22.51], [5.24, 7.2, 22.46], [3.23, 11.65, 23.05], [1.19, 7.52, 23.27], [4.68, 10.5, 23.52], [3.36, 7.44, 23.47], [-0.29, 6.68, 23.67], [3.04, 9.23, 24.49], [-1.03, 9.63, 24.7], [5.1, 12.07, 24.88], [4.94, 7.04, 24.85], [2.9, 4.43, 37.94], [4.94, 3.71, 38.15], [4.93, 3.71, 35.77], [2.89, 4.43, 35.79], [2.89, 4.43, 33.51], [4.93, 3.71, 33.51], [4.93, 3.7, 31.2], [2.89, 4.43, 31.29], [2.87, 4.43, 29.0], [4.93, 3.69, 28.87], [4.94, 3.66, 26.57], [2.88, 4.41, 26.92], [1.7, 7.31, 37.94], [3.74, 6.59, 38.15], [3.73, 6.59, 35.77], [1.7, 7.31, 35.79], [1.69, 7.31, 33.51], [3.73, 6.59, 33.51], [3.73, 6.59, 31.21], [1.69, 7.31, 31.25], [1.66, 7.32, 28.92], [3.73, 6.59, 28.87], [3.77, 6.53, 26.56], [1.64, 7.42, 26.76], [0.5, 10.19, 37.94], [2.54, 9.47, 38.15], [2.54, 9.47, 35.77], [0.5, 10.19, 35.79], [0.5, 10.19, 33.51], [2.53, 9.47, 33.51], [2.53, 9.47, 31.22], [0.5, 10.18, 31.26], [0.51, 10.19, 28.94], [2.53, 9.46, 28.91], [2.56, 9.45, 26.43], [0.57, 10.25, 26.77], [1.22, 0.11, 37.94], [1.34, 12.35, 38.15], [1.34, 12.35, 35.77], [1.21, 0.11, 35.79], [1.21, 0.11, 33.51], [1.34, 12.35, 33.51], [1.34, 12.35, 31.21], [1.21, 0.11, 31.26], [1.2, 0.12, 28.95], [1.34, 12.36, 28.89], [1.36, 12.4, 26.48], [1.23, 0.23, 26.82], [0.02, 2.99, 37.94], [2.06, 2.27, 38.15], [2.05, 2.27, 35.77], [0.02, 2.99, 35.79], [0.01, 2.99, 33.51], [2.05, 2.27, 33.51], [2.05, 2.26, 31.22], [0.01, 2.99, 31.26], [0.01, 2.99, 28.96], [2.06, 2.27, 28.9], [1.99, 2.35, 26.54], [-0.02, 2.97, 26.72], [5.77, 5.87, 37.94], [0.86, 5.15, 38.15], [0.86, 5.15, 35.77], [5.77, 5.87, 35.79], [5.77, 5.87, 33.51], [0.85, 5.15, 33.51], [0.85, 5.15, 31.24], [5.78, 5.88, 31.26], [5.8, 5.85, 28.95], [0.86, 5.15, 28.97], [0.94, 5.25, 26.1], [5.81, 5.72, 26.81], [4.58, 8.75, 37.94], [-0.34, 8.03, 38.15], [-0.34, 8.03, 35.77], [4.57, 8.75, 35.79], [4.57, 8.75, 33.51], [-0.34, 8.03, 33.51], [-0.34, 8.03, 31.24], [4.58, 8.75, 31.28], [4.58, 8.74, 28.98], [-0.35, 8.03, 28.98], [-0.47, 8.02, 26.07], [4.56, 8.73, 26.89], [3.38, 11.63, 37.94], [-1.54, 10.91, 38.15], [-1.54, 10.91, 35.77], [3.38, 11.63, 35.79], [3.37, 11.63, 33.51], [-1.54, 10.91, 33.51], [-1.54, 10.91, 31.21], [3.37, 11.63, 31.27], [3.38, 11.62, 28.97], [-1.53, 10.91, 28.85], [-1.51, 10.84, 26.46], [3.34, 11.56, 26.8], [4.09, 1.55, 37.94], [6.13, 0.83, 38.15], [6.13, 0.83, 35.77], [4.09, 1.55, 35.79], [4.09, 1.55, 33.51], [6.13, 0.83, 33.51], [6.12, 0.82, 31.22], [4.09, 1.54, 31.27], [4.1, 1.54, 28.96], [6.12, 0.82, 28.9], [6.08, 0.68, 26.21], [4.1, 1.56, 26.74]], "largest_force_eV_per_A": 0.066}, "run_times": ["structure search with the learned potential PET-MAD and D3 (240 atoms): 810 s on 16 vCPUs (AMD EPYC).", "r²SCAN+rVV10 potentials and edges of a bulk crystal in our DFT code (22 atoms): 9 s on 16 vCPUs (AMD EPYC).", "HSE06 band edges of a bulk crystal in our DFT code (22 atoms): 20 s on 60 vCPUs (AMD EPYC).", "r²SCAN+rVV10 relaxation of a slab in our DFT code, 3 runs (108 to 240 atoms): 97 to 1,470 s each on 16 vCPUs (AMD EPYC).", "r²SCAN+rVV10 single point of a slab in our DFT code (240 atoms): 1,150 s on 60 vCPUs (Intel Xeon).", "r²SCAN+rVV10 single point of a slab in our DFT code, 2 runs (108 to 132 atoms): 269 to 354 s each on 16 vCPUs (AMD EPYC, Intel Xeon)."]}